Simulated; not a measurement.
{"formula": "FrKN4", "space_group": "I4_1/amd", "property": "plasma frequency and Fermi velocity", "method": {"name": "r²SCAN", "program": "The DFT code and BoltzTraP2 26.3.1", "known_error": "In our tests on 28 metals, its plasma frequencies missed the measured ones by 13% in the median and were mostly too high, most of all in the magnets Fe and FeSn, at 1.7 and 2.6 times the measured."}, "notes": ["BoltzTraP2 interpolated the bands from 1221 irreducible k-points. The sums over the Fermi surface are at 300 K, without spin–orbit coupling. The plasma frequency is Drude's, unscreened. All electrons are taken to have one mean free path λ, which isn't calculated. Correlations that make electrons heavier are left out.", "These are the figures of the magnetic order that is given, and can change much with that order.", "The remaining notes are on the crystal's structure and ground state.", "Nearly all the compounds of Fr from which the hull is built are copies of like elements' compounds, so a missing competing phase is likelier than usual.", "r²SCAN can give a metal moments that are too large, or that the real one lacks, and can choose the wrong order."], "caution": "The crystal's structure or ground state is in some doubt; see the notes after the results.", "structure": {"origin_choice": 2, "cell": {"a": 6.67, "c": 12.595}, "sites": [["Fr", "4a", 0, 0.75, 0.125], ["K", "4b", 0, 0.25, 0.375], ["N", "16h", 0, 0.1627, 0.6111]], "relaxed_in": "r²SCAN", "starting_structure": "a guess, made by putting other elements into another crystal's structure, with its cell estimated from like compounds, by learned potentials and a fit to DFT's volumes"}, "values": {"plasma_frequency_eV": 1.93, "rms_fermi_velocity_1e5_m_per_s": 2.65, "resistivity_times_mean_free_path_1e-16_ohm_m2": 40.8, "lowest_plasma_frequency_eV": 1.1, "highest_plasma_frequency_eV": 2.23, "resistivity_times_mean_free_path_along_best_axis_1e-16_ohm_m2": 31.5, "resistivity_times_mean_free_path_along_worst_axis_1e-16_ohm_m2": 99.3, "spin_polarisation_of_current_percent": 8}, "ground_state": {"method": "r²SCAN", "program": "dft", "energy_above_hull_meV_per_atom": 7, "magnetic_order": "ferromagnetic", "kind_of_order_is_decided_in_this_method": false}, "notes_on_the_results": {"notes": ["The plasma frequency is 2.23 eV in the ab plane and 1.10 along c, with a root mean square of 1.93.", "The resistivity times λ is 31.5 × 10⁻¹⁶ Ω m² in the ab plane and 99.3 along c, with a harmonic mean of 40.8.", "The mean plasma frequency is 1.41 eV for the majority spin and 1.31 eV for the minority spin, which add in squares. In these sums the two spins have 0.39 and 0.08 states per eV and atom, with root-mean-square velocities of 2.14 and 4.41 × 10⁵ m/s. With one relaxation time, the current's spin polarisation is 8%, in favour of the majority spin.", "The remaining notes are on the crystal's structure and ground state.", "The magnetic order is undecided, since a rougher run with opposed spins, which are slight within the atomic spheres, ended near or below parallel spins and wasn't followed up."]}, "run_times": {"this_property": ["r²SCAN single point with band energies, 9 runs (12 atoms, 392 k-points, spin-polarised): from 19 s (bands at 84 k-points) to 3.9 min (bands at 1,221 k-points) on 16 vCPUs, summing to 12 min.", "BoltzTraP2, band interpolation and Boltzmann transport, 5 runs (12 atoms, 12 bands): from 4 s (30 irreducible k-points) to 13 s (1,221 irreducible k-points) on 4 vCPUs (Intel Xeon), summing to 30 s.", "Together these used 3.3 vCPU-hours."]}}